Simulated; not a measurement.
{"formula": "Ti2Mn3Si4", "space_group": "Cmce", "property": "orbital make-up of the electronic states", "method": {"name": "r²SCAN, with Löwdin's projections of the states", "program": "our DFT code", "known_error": "In our tests on 61 crystals, our DFT code and VASP agreed within 0.05 eV on a centre and 1 point on a share nine times in ten, but another choice of orbitals often changes a share by 10 to 60% of itself, and typically moves a centre by 0.1 eV, or by 0.3 for an early metal's d and 0.7 for a metal's p."}, "notes": ["Our DFT code projects the states on free atoms' orbitals, made orthogonal by Löwdin's method, and our own script averages over energy, so counts and shares are approximate.", "A shell's centre is the mean energy of the middle 80% of its filled states, over all its element's atoms, and its marks are the means around their 10% and 90% points. Its count includes its share of the bonds, so a formally empty shell has one too.", "Energies are from the Fermi level, and states are counted down to −12 eV, or −17 for Ti 3d and Si 3p. A shell may have gaps between its marks, so its centre is a mean and needn't be a level. Weight in a distant band can pull a mark far out, and the centre too.", "Densities of states are of both spins, and are converged to about 5%, except beside narrow peaks and in dips. Those at the Fermi level are averaged over about 0.1 eV, so beside a steep edge they take in its tail.", "The rest of the states lies in shells that aren't named, such as most elements' outer s, or in no orbital, as between the atoms. Most metals' empty p shells aren't projected on, so their neighbours' counts and shares take in part of that weight.", "The remaining notes are on the crystal's structure and ground state.", "r²SCAN can give a metal moments that are too large, or that the real one lacks, and can choose the wrong order."], "structure": {"cell": {"a": 5.045, "b": 14.377, "c": 6.574}, "sites": [["Ti", "8f", 0, 0.0908, 0.3854], ["Mn", "4a", 0, 0, 0], ["Mn", "8e", 0.25, 0.2638, 0.25], ["Si", "8e", 0.25, 0.4336, 0.25], ["Si", "8f", 0, 0.164, 0.0248]], "relaxed_in": "r²SCAN", "starting_structure": "a guess, made by putting other elements into a known structure and scaling its cell"}, "values": {"filled_shells": {"Ti 3d": {"electrons_per_atom": 3.0, "centre_eV": -1.97, "lower_mark_eV": -5.4, "upper_mark_eV": -0.3}, "Mn 3d": {"electrons_per_atom": 6.0, "centre_eV": -2.1, "lower_mark_eV": -4.5, "upper_mark_eV": -0.6}, "Si 3p": {"electrons_per_atom": 3.0, "centre_eV": -4.16, "lower_mark_eV": -8.4, "upper_mark_eV": -1.3}}, "states_at_the_fermi_level_per_eV_per_atom": 0.51, "mean_states_per_eV_per_atom_in_ranges_from_the_fermi_level": {"−1.5 to 0 eV": 0.87, "−0.3 to 0 eV": 0.61, "0 to 0.3 eV": 0.61, "0 to 1.5 eV": 0.63}, "shares_at_the_fermi_level_percent": {"Mn 3d": 45, "Ti 3d": 35, "Si 3p": 11, "the rest": 8}, "states_at_the_fermi_level_per_eV_per_atom_of_its_element": {"Ti 3d": 0.81, "Mn 3d": 0.69, "Si 3p": 0.13}}, "ground_state": {"method": "r²SCAN", "program": "our DFT code", "energy_above_hull_meV_per_atom": 131, "magnetic_order": "ferrimagnetic"}, "notes_on_the_results": {"notes": ["Within 1.5 eV of the Fermi level the density of states, per eV and atom and averaged over about 0.1 eV, is highest (1.29) at −1.30 eV. It stays above half of that from −2.78 to −0.18 eV, which reaches beyond those 1.5 eV. Within 1.5 eV of the Fermi level it is lowest (0.41) at +0.70 eV."]}, "run_times": {"this_property": ["Our DFT code, r²SCAN single point with density of states (18 atoms, 384 k-points, 1,960-point k-mesh for the density of states, spin-polarised): 4.5 min on 16 vCPUs (Intel Xeon)."]}}